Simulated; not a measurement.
{"property": "binding of a point defect to a dislocation", "host": "Ta", "host_structure": "bcc", "dislocation": "1/2⟨111⟩ screw dislocation", "burgers_vector": "1/2⟨111⟩, 2.84 Å long", "line": "⟨111⟩", "defect": "Co in place of Ta", "series": ["Substitutes for Ta, and its vacancy, at the 1/2⟨111⟩ screw dislocation in Ta, by defect", "Co in place of Ta at the dislocations of Ta, by dislocation", "Substitutional Co at the 1/2⟨111⟩ screw dislocation in bcc elements, by host"], "definition": "The defect's energy in the perfect crystal less that at its best place found at the core, each over the same cell without it, so that a positive value means attraction. The defect is defined by the atoms added and removed, and may take any shape.", "cell": "A periodic cell of 405 atoms, 8.5 Å long along the line, has two straight dislocations of opposite sign. Each lies 20 Å from the nearest other, and the cell was strained to cancel its mean normal stresses across the line, which leaves shear stresses of up to 0.2 GPa. One dislocation takes the defect.", "method": "Plane-wave PAW DFT in our DFT code, at 0 K, with no vibrations or spin–orbit coupling. Every run has a cutoff of 330 eV (the middle of its fade, and below the program's default for many elements), with our DFT code's larger frozen core for Ta, and Gaussian smearing of 0.25 eV. PBEsol relaxed the structures, at its own lattice. The values in r²SCAN and RPBE are single points on those, scaled to each one's own volume. Each supercell's energy follows our DFT code's search for lower electronic states, magnetic ones included. The reference is a perfect supercell of 216 atoms with the same length along the line. Forces are under 0.02 eV/Å, with the atoms over 11 Å across the line from the defect held, on a 1×1×2 k-mesh that is shifted by a quarter step. Half-shifted meshes of 2×2×7 and 3×3×7 in the two cells, run from the same moments with no new search, change PBEsol's binding by -0.03 eV, which is added to each method's value. They also decide between places within 0.08 eV.", "search": "At the core the learned potential PET-OMat made 29 relaxations, from unlike sites and from random leaps. DFT relaxed 5 structures: the lowest of those and some sites picked for their strain or bonding. The perfect crystal was searched likewise, with 1 in DFT.", "known_errors": "This kind of calculation narrowly missed its check against measurements. r²SCAN gave 9 of 13 bindings within a factor of 1.5 (median error 18%), while H in Al, N in Fe, O in Ta and Ag in Al were 36 to 70% too weak. Differences between like cases had 13 of 16 signs right, but a median error of 53%, where 50% was allowed. That covers only the hosts Al, Fe, Ni, Cu, Ag, Ta and W. In a test with embedded-atom potentials, this cell bound a vacancy 1% more strongly in W and 7% more strongly in Fe than a cell over twice as wide. In 5 DFT repeats, a line at least half as long again changed the binding by 0.015 eV (3%) on average. In 11 random cases, a search twice as wide and from another seed changed none by over 0.03 eV (3%). On nine bindings in Al, Cu, Mo and W, eight of them in smaller cells, r²SCAN in VASP differed by 0.012 eV (2%) on average, and by at most 0.035 eV (9%). On 27 in Al, Nb and Ta it differed by 0.029 eV (4%) on average, and most for Fe, whose moments differed too: by 0.12 eV (14%) in Ta, and by 0.23 eV in Nb, where our DFT code found no binding. In 58 tests of r²SCAN, PBEsol and RPBE on small cells, these settings gave forces within 0.5% of those at 600 eV with the default cores.", "binding_energy_eV": {"PBEsol": 0.06, "r²SCAN": 0.09, "RPBE": 0.06}, "agreement": "All find attraction. They span 0.03 eV, or 43% of their mean size.", "by_place": {"about": "PBEsol's binding at each unlike place that it relaxed, on the relaxations' mesh, plus the finer meshes' change of the best place's binding. So the other rows can be 0.1 eV off.", "columns": ["x from the core's middle (Å)", "y", "the clean site's volume (% over the crystal's)", "nearest atoms", "binding (eV)"], "rows": [[2.7, 1.5, 0.6, "10 Ta at 2.57–3.11 Å", 0.06], [-3.1, 1.5, 0.5, "11 Ta at 2.58–3.20 Å", 0.05], [-1.6, -5.6, -0.3, "13 Ta at 2.69–3.35 Å", -0.02], [-9.6, -10.2, 0.1, "14 Ta at 2.76–3.31 Å", -0.04, "between the dislocations"], [-0.3, 1.5, 2.5, "10 Ta at 2.63–3.14 Å", -0.09]]}, "structures_in_PBEsol": {"about": "Of the main states. Atoms are given in Å from the guest, with z along the line, and at the core y normal to {110}. The crystal's nearest neighbours are 2.84 Å apart. A Löwdin charge depends on its basis, and suits only a comparison of the two places.", "clean_core": {"atoms_unlike_the_crystal's_by_common_neighbour_analysis_in_2.84_ang_of_line": {"other": 3}}, "at_the_core": {"ang_from_the_core's_middle": 3.1, "clean_site's_Voronoi_volume_percent_over_the_crystal's": 0.6, "nearest_atoms": "10 Ta at 2.57–3.11 Å", "ang_off_its_site": 0.17, "host_atoms_that_moved_over_0.3_bonds": 0, "Lowdin_charge_e": 0.41, "moment_added_to_the_cell_muB": 0.0, "atoms": ["Co 0.00 0.00 0.00", "Ta 2.44 -0.12 0.81", "Ta 1.13 2.17 -0.81", "Ta -0.18 -0.12 -2.74", "Ta -0.19 -0.09 2.74", "Ta -2.75 -0.07 -0.41", "Ta -1.44 -2.34 0.42", "Ta -1.50 2.16 1.26", "Ta 1.11 -2.38 -1.26", "Ta 1.14 -2.42 1.57", "Ta -1.52 2.20 -1.58", "Ta 2.51 -0.11 -2.02", "Ta 1.16 2.23 2.02", "Ta -1.57 -2.52 -2.45", "Ta -2.97 -0.09 2.47"]}, "in_the_perfect_crystal": {"nearest_atoms": "14 Ta at 2.77–3.29 Å", "ang_off_its_site": 0.0, "host_atoms_that_moved_over_0.3_bonds": 0, "Lowdin_charge_e": 0.42, "moment_added_to_the_cell_muB": 0.0, "atoms": ["Co 0.00 0.00 0.00", "Ta -1.31 2.26 0.93", "Ta -1.31 -2.26 0.93", "Ta 1.31 -2.26 -0.93", "Ta 1.31 2.26 -0.93", "Ta 2.61 0.00 0.93", "Ta -2.61 0.00 -0.93", "Ta 0.00 0.00 2.79", "Ta 0.00 0.00 -2.80", "Ta 1.34 2.32 1.90", "Ta -1.34 -2.32 -1.90", "Ta 1.34 -2.32 1.90", "Ta -1.34 2.32 -1.91", "Ta -2.68 0.00 1.91", "Ta 2.68 0.00 -1.91"]}}, "run_times": ["PBEsol relaxation of the host alone in the dipole's cell, with a search for lower electronic states, in our DFT code (405 atoms): 93 s on one H100.", "a search of a defect's sites and shapes, with the learned potential PET-OMat, 2 runs (216 to 405 atoms): 66 to 75 s each on 16 vCPUs (AMD EPYC).", "PBEsol relaxation of the defect in the dipole's cell, with a search for lower electronic states, in our DFT code, 5 runs (405 atoms): 77 to 84 s each on one H100.", "PBEsol single point of the host alone in the dipole's cell, on a finer mesh, in our DFT code (405 atoms): 29 s on one H200.", "PBEsol single point of the defect in the dipole's cell, on a finer mesh, in our DFT code, 2 runs (405 atoms): 31 s each on one H100.", "r²SCAN single point of the defect in the dipole's cell, with a search for lower electronic states, in our DFT code (405 atoms): 70 s on one H100.", "r²SCAN single point of the host alone in the dipole's cell, with a search for lower electronic states, in our DFT code (405 atoms): 117 s on one H200.", "RPBE single point of the defect in the dipole's cell, with a search for lower electronic states, in our DFT code (405 atoms): 71 s on one H100.", "RPBE single point of the host alone in the dipole's cell, with a search for lower electronic states, in our DFT code (405 atoms): 63 s on one H200.", "PBEsol relaxation of the host alone in the perfect supercell, with a search for lower electronic states, in our DFT code (216 atoms): 680 s on 16 vCPUs (AMD EPYC).", "PBEsol relaxation of the defect in the perfect supercell, with a search for lower electronic states, in our DFT code (216 atoms): 28 s on one H100.", "PBEsol single point of the host alone in the perfect supercell, on a finer mesh, in our DFT code (216 atoms): 20 s on one H200.", "PBEsol single point of the defect in the perfect supercell, on a finer mesh, in our DFT code (216 atoms): 19 s on one H100.", "r²SCAN single point of the defect in the perfect supercell, with a search for lower electronic states, in our DFT code (216 atoms): 26 s on one H100.", "r²SCAN single point of the host alone in the perfect supercell, with a search for lower electronic states, in our DFT code (216 atoms): 1,587 s on 16 vCPUs (AMD EPYC).", "RPBE single point of the defect in the perfect supercell, with a search for lower electronic states, in our DFT code (216 atoms): 28 s on one H100.", "RPBE single point of the host alone in the perfect supercell, with a search for lower electronic states, in our DFT code (216 atoms): 688 s on 16 vCPUs (AMD EPYC)."]}